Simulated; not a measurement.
{"reaction": "CuCl + HI → CuHClI", "what": "Oxidative addition in the gas: the metal inserts into the I–H bond of HI.", "about": "One reaction of two uncharged molecules in the gas. The first is a precursor for atomic layer or chemical vapour deposition, a fragment of one or the product of its earlier exchanges, and the other a co-reactant, etchant, by-product or radical that it may meet. Such reactions run where doses overlap, and are only analogues of those on a surface. The reaction was listed by rule, so the same pair may react faster in another way, and its molecules may never have been made. Each is taken as a monomer, though some, such as BH3 and many of Al's, dimerise. Formulas show which atoms are joined, and no multiple bonds.", "method": {"program": "PySCF 2.15.1, in Gaussian basis sets with density fitting. Elements beyond Kr have scalar-relativistic core potentials, and lighter ones no relativity.", "search": "The learned potential OrbMol-v2 searched each molecule's shapes, conformers and spins. It sought the path from random guesses with the bonds half made, and by drawing the free molecules together, and followed each saddle down on both sides. Isomers of one complex are taken to interconvert freely.", "structures": "The lowest few forms of each molecule and the lowest path's saddles were relaxed in ωB97X-D3(BJ), in def2-TZVP with def2-SVP on C and H. So were that path's intermediates, and the reactants' complex and the deepest one where the potential binds them by over 34 kJ/mol, in one whole spin. That functional also gave the harmonic vibrations (by finite differences), the dipoles, the Mayer bond orders and the Hirshfeld charges, whose free atoms are spherical, spin-restricted Hartree–Fock ones.", "energies": "Single points on those structures in def2-TZVPD, with no counterpoise correction. ωB97M-V is the main method, and each molecule has the spin that is lowest in it. Open shells are unrestricted, and so is a singlet saddle, pair's complex or molecule with a partly filled d shell, where ωB97X-D3(BJ) finds that lower. Those states were tested for stability only in that functional, from which the others start. The d⁰ molecules of Cr, Ru and Os were tested too, unless a doubt says otherwise, but are taken as open shells only where all four functionals prefer that by 8 kJ/mol or more, since exact exchange favours it. Other singlet molecules are restricted and untested. r²SCAN has no exact exchange, and usually puts barriers too low. Spin–orbit coupling is left out, but for the levels of free O, OH and halogen atoms, which are from separate first-order PBE0 runs in our DFT code.", "CCSD(T)": "On restricted Hartree–Fock orbitals with a frozen core, in def2-TZVPP, plus MP2's change on going to def2-QZVPP. It isn't extrapolated to a complete basis. Transition metals' outer s and p shells, and the d shells of Ga to Br and In to I, are correlated in these valence bases with no counterpoise correction, which overbinds their saddles and complexes (by up to 26 kJ/mol, or 39%, in a few tests in MP2).", "thermal_terms": "Ideal gases at 1 bar, of rigid rotors with unscaled harmonic vibrations, each in one conformer. The entropy of modes under about 100 cm⁻¹ is damped by Grimme's formula. All the methods share these terms.", "rates": "Transition-state theory from the free reactants over each saddle, with Eckart's tunnelling. That is in series with their meeting, as hard spheres 5 Å across, and with the products' parting, by detailed balance with such a meeting (or for a single product, with its falling apart at kT/h). They're forward rates, in the limit of high pressure, with any complex in a steady state. An error of 10 kJ/mol changes one eightfold at 300 °C. The shared entropies' error can be tenfold too, and isn't in the spread."}, "known_errors": ["Against measurements on small molecules, ωB97M-V missed three of our five marks. Its reaction enthalpies are off by 7 kJ/mol on average (8%) in 27 cases with no transition metal, which passed, and by 20 (24%) in 14 with one, which missed. Its 16 rates of abstraction are off threefold on average, which passed. Its 12 other rates are off twentyfold, and their changes between like cases by 106%, which missed. The worst are its only two of transition metals: Ti(NMe2)4 with NH3 is ten million times too slow, for no known reason, and Fe(CO)4 with H2, which changes spin, 20,000 times too fast. Its 20 activation energies are off by 7 kJ/mol (42%), which missed. In that order CCSD(T), which lacks that Ti case, is off by 6%, 16%, elevenfold, eightfold and 21%. Four more cases have no calculated rate. Nearly all the rates are of silanes and germanes, and none is of Mo, W, Ru, Rh or Ir, nor of an exchange between centres, a silylation, an addition to an oxo or a transfer of O.", "In 47 random cases with a rate, most of them small, a separate search from other random starts gave one over ten times higher in 1 (2%), by 300,000 times, and over ten times lower in 2.", "DFT refines only the potential's lowest saddle for a stage, unless that fails. "], "caution": "Some of these results are doubtful; see the notes after them.", "molecules": {"CuCl": {"spin": "singlet", "charges_e": ["Cu +0.42"], "dipole_D": 5.57, "symmetry_number": 1}, "HI": {"spin": "singlet", "reacting_bonds": ["I–H 1.61 Å, order 0.99"], "charges_e": ["I -0.06"], "dipole_D": 0.51, "symmetry_number": 1}, "CuHClI": {"spin": "triplet", "reacting_bonds": ["Cu–I 2.53 Å, order 0.65", "Cu–H 1.49 Å, order 0.87"], "charges_e": ["Cu +0.41"], "dipole_D": 1.61, "symmetry_number": 1}}, "the_parted_bond_in_the_product": "I–H 3.27 Å, order 0.04", "reaction_enthalpy_at_298_K_kJ_mol": {"ωB97M-V": 115.7, "PW6B95-D3(BJ)": 97.2, "PBE0-D3(BJ)": 89.8, "r²SCAN-D4": 47.2, "CCSD(T)": 121.3, "range": "74.1 kJ/mol, 79% of their mean size", "signs": "agree"}, "of_which_zero_point_kJ_mol": 3.9, "reaction_entropy_at_298_K_J_mol_K": -106.7, "ωB97M-V_reaction_free_energy_at_1_bar_kJ_mol": {"100 °C": 155.6, "200 °C": 166.3, "300 °C": 176.9, "400 °C": 187.4}, "paths": [{"whole_spin": "singlet", "tries": 240, "path": "None was found, which doesn't show that the reaction is slow.", "lowest_complexes_found": [{"what": "the reactants' complex", "enthalpy_over_the_free_reactants_at_298_K_kJ_mol": {"ωB97M-V": -89.3, "PW6B95-D3(BJ)": -91.9, "PBE0-D3(BJ)": -97.0, "r²SCAN-D4": -113.5, "range": "24.2 kJ/mol, 25% of their mean size", "signs": "agree"}, "entropy_at_298_K_J_mol_K": -114.9, "parting": ["I–H 1.61 Å, order 0.96"], "forming": ["Cu–I 2.46 Å, order 0.63", "Cu–H 3.09 Å, order 0.00"], "charge_on_the_first_reactants_atoms_e": -0.24}]}, {"whole_spin": "triplet", "tries": 192, "path": "The lowest that one search found. A lower one may exist.", "another_search": "Those tries were in two searches, of which the other gave a path that DFT didn't confirm whole.", "stages": [{"saddle_between": "the reactants' complex and the product, by descents in DFT", "imaginary_mode_cm-1": "656i", "enthalpy_over_the_free_reactants_at_298_K_kJ_mol": {"ωB97M-V": 235.2, "PW6B95-D3(BJ)": 211.4, "PBE0-D3(BJ)": 196.5, "r²SCAN-D4": 157.7, "CCSD(T)": 232.6, "range": "77.5 kJ/mol, 37% of their mean size", "signs": "agree"}, "of_which_zero_point_kJ_mol": -0.9, "entropy_at_298_K_J_mol_K": -96.2, "parting": ["I–H 1.65 Å, order 0.84"], "forming": ["Cu–I 2.82 Å, order 0.41", "Cu–H 2.23 Å, order 0.16"], "charge_on_the_first_reactants_atoms_e": -0.1, "spin_on_them": 1.7, "structure_Å": "Cu 0.00 0.00 0.00; Cl -0.55 -2.06 0.08; I 1.07 -0.20 -2.60; H 0.93 1.15 -1.67"}]}], "rates": {"whole_spin": "triplet", "caution": "The singlet path has no rate, and may lie lower, so the real rate may be far higher than the one given.", "°C": [100, 200, 300, 400], "log10_rate_constant_cm3_per_molecule_and_s": {"ωB97M-V": [-44.3, -37.2, -32.6, -29.4], "PW6B95-D3(BJ)": [-41.0, -34.6, -30.5, -27.5], "PBE0-D3(BJ)": [-38.9, -33.0, -29.1, -26.4], "r²SCAN-D4": [-33.4, -28.7, -25.6, -23.3], "CCSD(T)": [-43.9, -37.0, -32.4, -29.2], "range": [10.9, 8.5, 7.0, 6.1]}, "ωB97M-V_log10_chance_per_collision": [-34.8, -27.8, -23.2, -20.0], "ωB97M-V_limited_at_300_°C_by": "a saddle", "ωB97M-V_tunnelling_factor_at_the_highest_saddle": [1.3, 1.2, 1.1, 1.1]}, "doubts": ["A single product has to lose its energy in collisions, so at a reactor's low pressure the rate can be far lower, or the product may fall apart in another way.", "The singlet path has no rate, and may lie lower, so the real rate may be far higher than the one given.", "Some of these results are doubtful; see the notes after them."], "notes_on_the_results": {"caution": ["No singlet minimum was found for CuHClI. In ωB97X-D3(BJ) every such start rearranged, the best to a form at least 187 kJ/mol lower, in which a new H–I bond has formed. So the values below are for a high-lying triplet, and not for what the pair would really form."], "doubts": ["CCSD(T) is unsure for CuHClI, whose T1 diagnostic is 0.058.", "In ωB97X-D3(BJ) CuHClI has a singlet form at least 187 kJ/mol lower, in which a new H–I bond has formed, so it may not last.", "The rate is the triplet path's, which the reactants in their lowest spins can reach only by a change of spin. That crossing wasn't calculated, and can make it far slower."]}, "run_times": ["search over shapes, conformers and spins, with the learned potential OrbMol-v2, 3 runs (2 to 4 atoms): 7 to 20 s each on 4 vCPUs (AMD EPYC, Intel Xeon).", "ωB97X-D3(BJ) relaxations and vibrations, and single points in four functionals, in PySCF, 2 runs (2 to 4 atoms): 22 to 709 s each on 16 vCPUs (AMD EPYC).", "ωB97X-D3(BJ) relaxations and vibrations, and single points in four functionals, in PySCF (2 atoms): 11 s on 4 vCPUs (AMD EPYC).", "search for a reaction's path, with the learned potential OrbMol-v2, 4 runs (4 atoms): 70 to 132 s each on 16 vCPUs (AMD EPYC, Intel Xeon).", "ωB97X-D3(BJ) relaxation of a complex, its vibrations, and single points in four functionals, in PySCF (4 atoms): 163 s on 4 vCPUs (AMD EPYC).", "ωB97X-D3(BJ) saddle search and vibrations, and single points in four functionals, in PySCF (4 atoms): 805 s on 4 vCPUs (AMD EPYC).", "CCSD(T) in a triple-zeta basis, and MP2 in that and a quadruple-zeta one, in PySCF, 2 runs (4 atoms): 1,156 to 1,478 s each on 8 vCPUs (AMD EPYC).", "ωB97X-D3(BJ) single points along a path, in PySCF (4 atoms): 505 s on 4 vCPUs (AMD EPYC).", "CCSD(T) in a triple-zeta basis, and MP2 in that and a quadruple-zeta one, in PySCF, 2 runs (2 atoms): 5 to 59 s each on 4 vCPUs (AMD EPYC)."]}